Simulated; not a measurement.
{"reaction": "IrH(CO)4 + O → Ir(CO)4 + OH", "what": "Abstraction in the gas: O takes H from Ir.", "about": "One reaction of two uncharged molecules in the gas. The first is a precursor for atomic layer or chemical vapour deposition, a fragment of one or the product of its earlier exchanges, and the other a co-reactant, etchant, by-product or radical that it may meet. Such reactions run where doses overlap, and are only analogues of those on a surface. The reaction was listed by rule, so the same pair may react faster in another way, and its molecules may never have been made. Each is taken as a monomer, though some, such as BH3 and many of Al's, dimerise. Formulas show which atoms are joined, and no multiple bonds.", "method": {"program": "PySCF 2.15.1, in Gaussian basis sets with density fitting. Elements beyond Kr have scalar-relativistic core potentials, and lighter ones no relativity.", "search": "The learned potential OrbMol-v2 searched each molecule's shapes, conformers and spins. It sought the path from random guesses with the bonds half made, and by drawing the free molecules together, and followed each saddle down on both sides. Isomers of one complex are taken to interconvert freely.", "structures": "The lowest few forms of each molecule and the lowest path's saddles were relaxed in ωB97X-D3(BJ), in def2-TZVP with def2-SVP on C and H. So were that path's intermediates, and the reactants' complex and the deepest one where the potential binds them by over 34 kJ/mol, in one whole spin. That functional also gave the harmonic vibrations (by finite differences), the dipoles, the Mayer bond orders and the Hirshfeld charges, whose free atoms are spherical, spin-restricted Hartree–Fock ones.", "energies": "Single points on those structures in def2-TZVPD, with no counterpoise correction. ωB97M-V is the main method, and each molecule has the spin that is lowest in it. Open shells are unrestricted, and so is a singlet saddle, pair's complex or molecule with a partly filled d shell, where ωB97X-D3(BJ) finds that lower. Those states were tested for stability only in that functional, from which the others start. The d⁰ molecules of Cr, Ru and Os were tested too, unless a doubt says otherwise, but are taken as open shells only where all four functionals prefer that by 8 kJ/mol or more, since exact exchange favours it. Other singlet molecules are restricted and untested. r²SCAN has no exact exchange, and usually puts barriers too low. Spin–orbit coupling is left out, but for the levels of free O, OH and halogen atoms, which are from separate first-order PBE0 runs in our DFT code.", "CCSD(T)": "On restricted Hartree–Fock orbitals with a frozen core, in def2-TZVPP, plus MP2's change on going to def2-QZVPP. It isn't extrapolated to a complete basis. Transition metals' outer s and p shells, and the d shells of Ga to Br and In to I, are correlated in these valence bases with no counterpoise correction, which overbinds their saddles and complexes (by up to 26 kJ/mol, or 39%, in a few tests in MP2).", "thermal_terms": "Ideal gases at 1 bar, of rigid rotors with unscaled harmonic vibrations, each in one conformer. The entropy of modes under about 100 cm⁻¹ is damped by Grimme's formula. All the methods share these terms.", "rates": "Transition-state theory from the free reactants over each saddle, with Eckart's tunnelling. That is in series with their meeting, as hard spheres 5 Å across, and with the products' parting, by detailed balance with such a meeting (or for a single product, with its falling apart at kT/h). They're forward rates, in the limit of high pressure, with any complex in a steady state. An error of 10 kJ/mol changes one eightfold at 300 °C. The shared entropies' error can be tenfold too, and isn't in the spread."}, "known_errors": ["Against measurements on small molecules, ωB97M-V missed three of our five marks. Its reaction enthalpies are off by 7 kJ/mol on average (8%) in 27 cases with no transition metal, which passed, and by 20 (24%) in 14 with one, which missed. Its 16 rates of abstraction are off threefold on average, which passed. Its 12 other rates are off twentyfold, and their changes between like cases by 106%, which missed. The worst are its only two of transition metals: Ti(NMe2)4 with NH3 is ten million times too slow, for no known reason, and Fe(CO)4 with H2, which changes spin, 20,000 times too fast. Its 20 activation energies are off by 7 kJ/mol (42%), which missed. In that order CCSD(T), which lacks that Ti case, is off by 6%, 16%, elevenfold, eightfold and 21%. Four more cases have no calculated rate. Nearly all the rates are of silanes and germanes, and none is of Mo, W, Ru, Rh or Ir, nor of an exchange between centres, a silylation, an addition to an oxo or a transfer of O.", "In 47 random cases with a rate, most of them small, a separate search from other random starts gave one over ten times higher in 1 (2%), by 300,000 times, and over ten times lower in 2.", "DFT refines only the potential's lowest saddle for a stage, unless that fails. "], "molecules": {"IrH(CO)4": {"spin": "singlet", "reacting_bonds": ["Ir–H 1.62 Å, order 0.76"], "charges_e": ["Ir -0.02"], "dipole_D": 0.79, "symmetry_number": 3}, "O": {"spin": "triplet", "dipole_D": 0.0, "symmetry_number": 1}, "Ir(CO)4": {"spin": "doublet", "charges_e": ["Ir -0.04"], "dipole_D": 0.0, "symmetry_number": 4}, "OH": {"spin": "doublet", "reacting_bonds": ["O–H 0.98 Å, order 0.99"], "charges_e": ["O -0.17"], "dipole_D": 1.75, "symmetry_number": 1}}, "reaction_enthalpy_at_298_K_kJ_mol": {"ωB97M-V": -117.1, "PW6B95-D3(BJ)": -132.4, "PBE0-D3(BJ)": -131.5, "r²SCAN-D4": -141.9, "CCSD(T)": -113.2, "range": "28.7 kJ/mol, 23% of their mean size", "signs": "agree"}, "of_which_zero_point_kJ_mol": -0.7, "reaction_entropy_at_298_K_J_mol_K": 22.0, "ωB97M-V_reaction_free_energy_at_1_bar_kJ_mol": {"100 °C": -125.3, "200 °C": -127.4, "300 °C": -129.5, "400 °C": -131.5}, "paths": [{"whole_spin": "triplet", "tries": 192, "path": "The lowest found. A lower one may exist.", "stages": [{"saddle_between": "the reactants' complex and the products' complex, by descents in DFT", "imaginary_mode_cm-1": "155i", "enthalpy_over_the_free_reactants_at_298_K_kJ_mol": {"ωB97M-V": -5.0, "PW6B95-D3(BJ)": -9.8, "PBE0-D3(BJ)": -11.4, "r²SCAN-D4": -19.7, "CCSD(T)": 3.0, "range": "22.7 kJ/mol, 232% of their mean size", "signs": "differ"}, "of_which_zero_point_kJ_mol": -3.5, "entropy_at_298_K_J_mol_K": -104.5, "parting": ["Ir–H 1.65 Å, order 0.61"], "forming": ["O–H 1.69 Å, order 0.14"], "charge_on_the_first_reactants_atoms_e": 0.06, "spin_on_them": 0.2, "structure_Å": "Ir 0.00 0.00 0.00; C -1.71 -0.57 -0.74; O -2.73 -0.90 -1.13; C 0.94 0.15 -1.71; O 1.49 0.24 -2.71; C 1.17 -1.35 0.77; O 1.83 -2.14 1.26; C 0.22 1.87 0.53; O 0.33 2.95 0.87; H -0.79 -0.15 1.44; O -1.40 0.48 2.89"}], "lowest_complexes_found": [{"what": "the products' complex", "enthalpy_over_the_free_reactants_at_298_K_kJ_mol": {"ωB97M-V": -128.2, "PW6B95-D3(BJ)": -141.6, "PBE0-D3(BJ)": -142.7, "r²SCAN-D4": -151.5, "range": "23.3 kJ/mol, 17% of their mean size", "signs": "agree"}, "entropy_at_298_K_J_mol_K": -90.5, "parting": ["Ir–H 2.56 Å, order 0.07"], "forming": ["O–H 0.99 Å, order 0.91"], "charge_on_the_first_reactants_atoms_e": 0.2, "spin_on_them": 1.01}]}], "rates": {"°C": [100, 200, 300, 400], "log10_rate_constant_cm3_per_molecule_and_s": {"ωB97M-V": [-11.3, -11.3, -11.3, -11.3], "PW6B95-D3(BJ)": [-10.6, -10.8, -10.9, -11.0], "PBE0-D3(BJ)": [-10.4, -10.6, -10.8, -10.9], "r²SCAN-D4": [-9.5, -9.8, -10.0, -10.2], "CCSD(T)": [-12.4, -12.2, -12.1, -12.0], "range": [2.9, 2.4, 2.1, 1.8]}, "ωB97M-V_log10_chance_per_collision": [-2.0, -2.1, -2.2, -2.2], "ωB97M-V_limited_at_300_°C_by": "a saddle", "ωB97M-V_tunnelling_factor_at_the_highest_saddle": [1.0, 1.0, 1.0, 1.0]}, "doubts": ["An open 5d shell has strong spin–orbit coupling, which is left out, and can move these energies by tens of kJ/mol.", "Some of these results are doubtful; see the notes after them."], "notes_on_the_results": {"doubts": ["Its highest saddle lies below the free reactants in electronic energy, where transition-state theory overstates the rate. No barrier was sought on the way into the complex before it."]}, "run_times": ["search over shapes, conformers and spins, with the learned potential OrbMol-v2, 3 runs (2 to 10 atoms): 9 to 35 s each on 4 vCPUs (AMD EPYC, Intel Xeon).", "ωB97X-D3(BJ) relaxations and vibrations, and single points in four functionals, in PySCF, 2 runs (9 to 10 atoms): 663 to 1,045 s each on 8 vCPUs (AMD EPYC).", "ωB97X-D3(BJ) relaxations and vibrations, and single points in four functionals, in PySCF, 2 runs (1 to 2 atoms): 5 to 7 s each on 4 vCPUs (AMD EPYC).", "search for a reaction's path, with the learned potential OrbMol-v2, 2 runs (11 atoms): 217 to 500 s each on 16 vCPUs (AMD EPYC).", "ωB97X-D3(BJ) saddle search and vibrations, and single points in four functionals, in PySCF (11 atoms): 5,402 s on 8 vCPUs (Intel Xeon).", "ωB97X-D3(BJ) relaxation of a complex, its vibrations, and single points in four functionals, in PySCF, 2 runs (11 atoms): 1,693 to 2,497 s each on 8 vCPUs (AMD EPYC, Intel Xeon).", "CCSD(T) in a triple-zeta basis, and MP2 in that and a quadruple-zeta one, in PySCF, 2 runs (9 to 11 atoms): 9,519 to 16,744 s each on 32 vCPUs (AMD EPYC).", "CCSD(T) in a triple-zeta basis, and MP2 in that and a quadruple-zeta one, in PySCF (10 atoms): 3,558 s on 16 vCPUs (AMD EPYC).", "CCSD(T) in a triple-zeta basis, and MP2 in that and a quadruple-zeta one, in PySCF, 2 runs (1 to 2 atoms): 5 s each on 4 vCPUs (AMD EPYC)."]}